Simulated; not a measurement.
{"series": "Adsorption of XeF2 on β-Si₃N₄(0001)", "what_changes": "how the surface is ended", "about": "These values are gathered from the members' own records, and the series may have further members that aren't given here. A pair of members is compared in the methods that have both. The methods disagree on it if two put it in opposite orders, each by more than any stated margin, and it's otherwise too close to tell if one is within that margin. Signs are counted likewise. A percentage is null where the mean size is within the margin. Agreement between methods doesn't show that they're right.", "quantities": [{"quantity": "adsorption energy, in eV", "methods_and_checks": ["Plane-wave PAW DFT, with one adsorbate in a periodic slab's cell. A learned potential proposed the poses, r²SCAN+rVV10 relaxed the best, and the other functionals took its lowest structure, which they relaxed again on metals and left as it was elsewhere, so another form may be lower in them. Each value is for the lowest structure found in which the adsorbate stays whole, counted from the clean slab and the free adsorbate, and is negative for binding. A member that reacted in every start, or in effect in its lowest structure, is missing. Reactions weren't searched for and no barrier was calculated, so a member with no remark on a lower product may be only metastable too. Members can also differ in their cell, as each one's coverage shows, and unlike surfaces in their slab's thickness and in how fully they're ended."], "members": [{"member": "β-Si₃N₄(0001) with 6.0 F and 6.0 NH per nm²", "note": "0.7 per nm²; hydrogen-bonded; the search also met a lower product of a reaction, at -0.95 eV in r²SCAN+rVV10; its class is unchecked against measurements", "r²SCAN+rVV10": -0.46, "rev-vdW-DF2": -0.37, "RPBE-D3": -0.34, "HSE06-D3": -0.41, "ωB97M-V": -0.45}, {"member": "β-Si₃N₄(0001) with 6.0 OH and 6.0 NH per nm²", "note": "0.7 per nm²; hydrogen-bonded; counted from a metastable form of the clean slab; the search also met a lower product of a reaction, at -1.37 eV in r²SCAN+rVV10; that product may have a partly filled band, so its energy may depend more than usual on the coverage; its class is unchecked against measurements", "r²SCAN+rVV10": -0.5, "rev-vdW-DF2": -0.38, "RPBE-D3": -0.35, "HSE06-D3": -0.44, "ωB97M-V": -0.49}], "agreement": {"margin": 0.05, "all methods": {"on_each_member's_sign": {"agree": 2, "disagree": 0}, "on_each_pair's_order": {"agree": 0, "disagree": 0, "too_close_to_tell": 1}}, "rev-vdW-DF2 against r²SCAN+rVV10": {"on_each_member's_sign": {"agree": 2, "disagree": 0}, "on_each_pair's_order": {"agree": 0, "disagree": 0, "too_close_to_tell": 1}, "mean_difference": 0.105, "mean_absolute_difference_as_percent_of_the_mean_size": 21.9, "mean_absolute_difference_in_changes_between_members_as_percent_of_their_mean_size": null}, "RPBE-D3 against r²SCAN+rVV10": {"on_each_member's_sign": {"agree": 2, "disagree": 0}, "on_each_pair's_order": {"agree": 0, "disagree": 0, "too_close_to_tell": 1}, "mean_difference": 0.135, "mean_absolute_difference_as_percent_of_the_mean_size": 28.1, "mean_absolute_difference_in_changes_between_members_as_percent_of_their_mean_size": null}, "HSE06-D3 against r²SCAN+rVV10": {"on_each_member's_sign": {"agree": 2, "disagree": 0}, "on_each_pair's_order": {"agree": 0, "disagree": 0, "too_close_to_tell": 1}, "mean_difference": 0.055, "mean_absolute_difference_as_percent_of_the_mean_size": 11.5, "mean_absolute_difference_in_changes_between_members_as_percent_of_their_mean_size": null}, "ωB97M-V against r²SCAN+rVV10": {"on_each_member's_sign": {"agree": 2, "disagree": 0}, "on_each_pair's_order": {"agree": 0, "disagree": 0, "too_close_to_tell": 1}, "mean_difference": 0.01, "mean_absolute_difference_as_percent_of_the_mean_size": 2.1, "mean_absolute_difference_in_changes_between_members_as_percent_of_their_mean_size": null}}}]}